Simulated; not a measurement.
{"formula": "Y2Pd3ZnSn4", "space_group": "P-4m2", "property": "plasma frequency and Fermi velocity", "method": {"name": "r²SCAN", "program": "The DFT code and BoltzTraP2 26.3.1", "known_error": "In our tests on 28 metals, its plasma frequencies missed the measured ones by 13% in the median and were mostly too high, most of all in the magnets Fe and FeSn, at 1.7 and 2.6 times the measured."}, "notes": ["BoltzTraP2 interpolated the bands from 243 irreducible k-points. The sums over the Fermi surface are at 300 K, without spin–orbit coupling. The plasma frequency is Drude's, unscreened. All electrons are taken to have one mean free path λ, which isn't calculated. Correlations that make electrons heavier are left out."], "values": {"plasma_frequency_eV": 4.32, "rms_fermi_velocity_1e5_m_per_s": 6.48, "resistivity_times_mean_free_path_1e-16_ohm_m2": 18.0, "lowest_plasma_frequency_eV": 3.39, "highest_plasma_frequency_eV": 4.72, "resistivity_times_mean_free_path_along_best_axis_1e-16_ohm_m2": 15.2, "resistivity_times_mean_free_path_along_worst_axis_1e-16_ohm_m2": 28.1}, "structure": {"cell": {"a": 4.298, "c": 11.625}, "sites": [["Y", "2g", 0, 0.5, 0.2408], ["Pd", "1a", 0, 0, 0], ["Pd", "2g", 0, 0.5, 0.6407], ["Zn", "1b", 0.5, 0.5, 0], ["Sn", "1c", 0.5, 0.5, 0.5], ["Sn", "1d", 0, 0, 0.5], ["Sn", "2g", 0, 0.5, 0.8621]], "relaxed_in": "r²SCAN", "starting_structure": "a guess, made by putting other elements into a known structure and scaling its cell"}, "ground_state": {"method": "r²SCAN", "program": "dft", "energy_above_hull_meV_per_atom": 55, "magnetic_order": "none"}, "notes_on_the_results": {"notes": ["The plasma frequency is 4.72 eV in the ab plane and 3.39 along c, with a root mean square of 4.32. On their own k-mesh, these sums have 0.36 states per eV and atom at the Fermi level.", "The resistivity times λ is 15.2 × 10⁻¹⁶ Ω m² in the ab plane and 28.1 along c, with a harmonic mean of 18.0."]}, "run_times": {"this_property": ["r²SCAN single point with band energies (10 atoms, 196 k-points, bands at 45 k-points): 50 s on 4 vCPUs (Intel Xeon).", "r²SCAN single point with band energies, 4 runs (10 atoms, 196 k-points): from 17 s (bands at 105 k-points) to 48 s (bands at 320 k-points) on 16 vCPUs, summing to 1.8 min.", "BoltzTraP2, band interpolation and Boltzmann transport, 3 runs (10 atoms): from 4 s (5 bands, 45 irreducible k-points) to 5 s (6 bands, 243 irreducible k-points) on 4 vCPUs (Intel Xeon), summing to 14 s.", "Together these used 33 vCPU-minutes."]}}